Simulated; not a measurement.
{"property": "ideal tensile strength", "host": "InAs", "host_structure": "zinc-blende", "load": "tension along [2 1 0]", "series": ["Ideal strengths of zinc-blende InAs", "The ideal strength of zinc-blende crystals in tension along [2 1 0]"], "definition": "The crystal is stretched along [2 1 0], which is z, with its atoms and the other five stresses relaxed. The x axis is along [0 0 1]. The ideal strength is the first peak of the true stress against the engineering strain, along a path that keeps the cell's periodicity and the symmetry that the load leaves. It is an upper bound for a crystal with no defects, and real ones usually fail far below it.", "method": "r²SCAN, PBEsol and RPBE each relaxed the crystal and followed its own path, in VASP 6.6.1 (a patched build), in a cell of 2 atoms with 4,096 k-points and Gaussian smearing of 0.1 eV. All values are from plane waves to 600 eV and the PAW datasets In_d_GW and As_d. Stresses were corrected for the basis's Pulay stress. An optimiser of ours relaxed whatever the load's symmetry leaves free, until what was left should change the stress by about 1% or 0.02 GPa, though a point, even the peak, can be some 6% high where the crystal is about to give way. The highest point was then nudged, within that symmetry, and relaxed again more tightly. A fall of under 2% or 0.03 GPa isn't counted as a peak. The peak is the highest calculated point, so its strain can be off by half a step, and its stress can be about 2% low. HSE06 is a single point at r²SCAN's peak, on 125 k-points. Its stress is the slope of its energy along that path, with r²SCAN's change to the finer mesh added, so it only estimates its own peak. The runs had no spin, and at the highest stress a start from parallel moments found no lower state. r²SCAN's path was tested near its highest stress, and further back if it was unstable there. The test took the phonons by finite displacements (Phonopy), at the 8 wavevectors of a supercell of 16 atoms with 96 k-points, and long waves in every direction from the elastic constants under that stress. It misses instabilities at other wavevectors, and any that has healed by that strain. Wavevectors are in the conventional cell's reciprocal vectors. Gaps are those on the k-mesh. There is no spin–orbit coupling, zero-point motion or temperature.", "known_errors": "On the cases calculated so far, the main method missed its check against published measurements, most of them taken from abstracts or at second hand: the limit in tension should be at least the strength of the best whiskers, nanowires and sheets, and was 2.4 times that at the median of 31 axes. But it was over 10% below in 5, mostly fcc metals along [1 1 0], whose measurements are themselves doubtful. Over all, the order was right in 84% of the pairs whose measurements differ by over 30%. In a sample of cases, a finer k-mesh with less smearing moved most peaks by under 1%, but several metals' by up to 7%. Where a curve pauses, the mesh can also decide whether that pause counts as the first peak, and so change the value severalfold. Single points in a second code, our DFT code, on the same structures gave most peak stresses within 2%, and all over 1 GPa within 6%. Where PBEsol's peak was estimated in the same way as HSE06's, as a test, it missed that functional's own by 1% at the median, but by over 10% in a few cases.", "doubts": ["Some of these results are doubtful; see the notes after them."], "peak_stress_GPa": {"r2SCAN": 10.1, "PBEsol": 8.82, "RPBE": 8.5, "HSE06": 10.9}, "agreement": "The methods span 2.4 GPa, or 25% of their mean size.", "strain_at_the_peak_percent": {"r2SCAN": 24.0, "PBEsol": 20.0, "RPBE": 27.5}, "how_the_path_ends": {"r2SCAN, PBEsol and RPBE": "The stress passes through a smooth peak."}, "earlier_instability": "In r²SCAN no tested phonon or long wave is clearly unstable at a strain of 20.0%, where the stress is 97% of its highest.", "peak_stress_over_modulus_under_this_load_r2SCAN": 0.155, "unstrained_crystal": {"space_group": "F-43m (216)", "conventional_cell_to_which_the_indices_refer": {"r2SCAN": {"a_ang": 6.11}, "PBEsol": {"a_ang": 6.086}, "RPBE": {"a_ang": 6.255}}, "modulus_under_this_load_from_the_elastic_constants_r2SCAN_GPa": 65, "the_same_from_a_parabola_through_the_path's_first_three_points_r2SCAN_GPa": 65, "structure_r2SCAN": {"cell_ang": [[3.055, -2.732, 1.366], [3.055, 1.366, 2.732], [0.0, -1.366, 4.099]], "atoms_ang": ["In 0.000 0.000 0.000", "As 1.528 -0.683 2.049"]}}, "path_r2SCAN": {"columns": ["strain_percent", "stress_GPa", "energy_meV_per_atom", "volume_change_percent", "strain_along_x_percent", "strain_along_y_percent", "the_In–As_bond_that_stretches_most_ang", "gap_eV"], "rows": ["0.0 | 0.01 | 0.0 | 0.0 | 0.0 | 0.0 | 2.646 | 0.0", "1.0 | 0.65 | 0.6 | 0.4 | -0.4 | -0.2 | 2.651 | 0.0", "2.5 | 1.63 | 3.6 | 0.9 | -1.2 | -0.4 | 2.66 | 0.0", "5.0 | 3.24 | 14.2 | 1.9 | -2.3 | -0.7 | 2.678 | 0.0", "7.5 | 4.76 | 31.3 | 2.8 | -3.6 | -0.8 | 2.699 | 0.0", "10.0 | 6.16 | 54.4 | 3.7 | -4.9 | -0.9 | 2.722 | 0.14", "12.5 | 7.39 | 82.6 | 4.5 | -6.3 | -0.8 | 2.748 | 0.18", "15.0 | 8.41 | 114.9 | 5.2 | -8.0 | -0.6 | 2.776 | 0.15", "17.5 | 9.22 | 150.4 | 5.6 | -9.8 | -0.3 | 2.804 | 0.0", "20.0 | 9.81 | 188.1 | 5.9 | -11.8 | 0.0 | 2.833 | 0.0", "22.5 | 10.1 | 226.7 | 5.5 | -14.2 | 0.3 | 2.859 | 0.0", "24.0 | 10.1 | 250.3 | 4.8 | -16.0 | 0.6 | 2.875 | 0.0", "25.0 | 10.1 | 264.8 | 4.3 | -17.2 | 0.7 | 2.884 | 0.0", "26.2 | 9.93 | 283.1 | 3.1 | -19.0 | 0.8 | 2.893 | 0.0", "27.5 | 9.2 | 300.2 | 0.0 | -22.2 | 0.8 | 2.891 | 0.0"]}, "tests_of_stability_r2SCAN": {"columns": ["strain_percent", "lowest_phonon", "stiffness_of_the_softest_long_wave_GPa"], "rows": ["20.0 | 1.13 THz at q = (0.5, -0.5, 0.5) | 4.5"]}, "path_PBEsol_strain_percent_and_stress_GPa": "0.0 -0.01; 1.0 0.6; 2.5 1.52; 5.0 3.03; 7.5 4.48; 10.0 5.75; 12.5 6.87; 15.0 7.81; 17.5 8.54; 20.0 8.82; 21.2 8.8; 22.5 8.42", "path_RPBE_strain_percent_and_stress_GPa": "0.0 0.0; 1.0 0.55; 2.5 1.38; 5.0 2.7; 7.5 3.94; 10.0 5.07; 12.5 6.03; 15.0 6.83; 17.5 7.47; 20.0 7.94; 22.5 8.25; 25.0 8.43; 27.5 8.5; 30.0 8.24", "at_the_highest_stress_r2SCAN": {"space_group": "C2 (5)", "stresses_xx_yy_zz_yz_xz_xy_GPa_tension_positive": [-0.01, 0.01, 10.1, 0.0, 0.0, 0.0], "bonds_in_the_cell_with_their_lengths_unstrained_and_here_ang": ["2 In–As: 2.65 to 2.88", "2 In–As: 2.65 to 2.65"], "structure": {"cell_ang": [[2.566, -2.749, 1.805], [2.566, 1.374, 3.334], [0.0, -1.374, 5.139]], "atoms_ang": ["In 0.096 0.000 0.000", "As 1.187 -0.687 2.570"]}}, "gaps_there_on_HSE06's_mesh_eV": {"HSE06": 0.0, "r2SCAN": 0.0}, "notes_on_the_results": {"doubts": ["HSE06's estimate is rough, since on its coarser k-mesh the same estimate of r²SCAN's own stress is 8% off."]}, "run_times": ["r²SCAN relaxation of the crystal, in VASP (2 atoms): 173 s on 16 vCPUs (AMD EPYC).", "r²SCAN relaxations along the path, in VASP, 6 runs (2 atoms): 1,080 to 2,004 s each on 16 vCPUs (AMD EPYC, Intel Xeon).", "r²SCAN single point at the peak, and a trial of moments, in VASP (2 atoms): 1,272 s on 16 vCPUs (AMD EPYC).", "HSE06 single point at the peak, in VASP (2 atoms): 1,669 s on 32 vCPUs (AMD EPYC).", "r²SCAN single point at the peak, in VASP (2 atoms): 21 s on 16 vCPUs (AMD EPYC).", "r²SCAN phonons and stiffness of the unstrained crystal, in VASP (32 atoms): 4,674 s on 32 vCPUs (AMD EPYC).", "r²SCAN phonons and stiffness of the strained crystal, in VASP (16 atoms): 7,266 s on 32 vCPUs (AMD EPYC).", "PBEsol relaxation of the crystal, in VASP (2 atoms): 38 s on 16 vCPUs (AMD EPYC).", "PBEsol relaxations along the path, in VASP, 2 runs (2 atoms): 511 to 1,311 s each on 16 vCPUs (AMD EPYC).", "RPBE relaxation of the crystal, in VASP (2 atoms): 62 s on 16 vCPUs (AMD EPYC).", "RPBE relaxations along the path, in VASP, 2 runs (2 atoms): 637 to 1,273 s each on 16 vCPUs (AMD EPYC, Intel Xeon)."]}